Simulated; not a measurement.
{"material": "Cmcm ZrSi₂(021) on F-43m AlAs(110)", "family": "metals on semiconductors and insulators", "design": {"substrate": "AlAs", "film": "ZrSi2", "fit": 1}, "method": "One abrupt interface between two stoichiometric slabs in vacuum, at 0 K, with the film strained to the substrate. Indices are on the axes of each space group's standard setting. Each crystal was relaxed beforehand in r²SCAN+rVV10 in VASP. The learned potential PET-MAD ranked its faces and endings, and with D3 chose the arrangement, and but for magnetic metals and some other magnets set the film's thinning and inner displacements and each slab's far face, which DFT holds as they are. r²SCAN+rVV10 in our DFT code (PAW, 480 eV, dipole correction) relaxed up to 6 Å on each side of the interface, and the same atoms of each slab alone, for up to three pairs of endings. The values are those of the pair with the highest work of separation less the cost of its two cuts, which is the potential's less what the bare slabs gain in DFT. Band edges are those of the unstrained bulk crystals in HSE06, plus any spin–orbit shift from r²SCAN in VASP, lined up by the atoms' potentials in each slab's middle, and followed to the interface along any field there.", "check_against_measurements": {"summary": "The barriers were compared with published measurements on 249 pairs, whatever face was measured and with a pair's two barriers related by its measured gap, and were 0.45 eV off for electrons and 0.53 for holes (root mean square), with the largest misses on wide gaps. Their differences between two substrates under one metal beat predicting none, though for electrons only narrowly without the gaps of over 5 eV, but those between two metals on one substrate didn't: they were 0.44 eV off against 0.38, though 70% of those measured at 0.2 eV or more had the right sign. The works were compared with those of 62 pairs, mostly from liquid drops on ceramics or glass and then raised by 28% (the median by which the solid metals' calculated surface energies exceed their liquids' measured surface tensions), and were 0.76 J/m² too high on average, most of all on nitrides, SiC and diamond, and their differences were worse than predicting none (1.04 against 0.54 J/m²). The dipole is unchecked. Where two metals' barriers were calculated to differ by 0.65 eV or more, the measured difference was typically a third of that, so a ranking of metals is the calculation's, and may not hold in real contacts. The 25 electron barriers that were calculated at 0.6 eV or less, with 1.5 eV or more for holes, were 0.5 eV too low on average. About a fifth of the library was added after this comparison: most of its magnets, ordered alloys and semimetals, every crystal of over 24 atoms, and those with Pr, Nd or a noble gas. Eleven electron barriers with those metals, seven of them Cr's, were then 0.77 eV off, or 0.43 without Cr on BN, which was 2.2 eV too low. Three more were stopped unfinished.", "properties": {"electron barrier": {"bar": "missed, with an error in a change of substrate of 0.63 eV, against a bar of 0.40 and 1.31 for predicting no change", "least_change_taken_as_resolved": "0.65 eV"}, "hole barrier": {"bar": "missed, with an error in a change of substrate of 0.80 eV, against a bar of 0.40 and 1.71 for predicting no change", "least_change_taken_as_resolved": "0.8 eV"}}, "failed": {"a barrier's change between two metals on one substrate": "an error of 0.44 eV, against a bar of 0.40 and 0.38 for predicting no change", "work of separation": "an error in a change of 1.04 J/m², against a bar of 0.45 and 0.54 for predicting no change"}}, "known_limit": "Against measurements of liquid metals on crystals with a gap, this method's works of separation did worse than predicting no change. They are those of ideal, clean faces, and can be many times the measured ones, above all on diamond, SiC and nitrides. Our DFT code often warns that a k-mesh, which is shifted off Γ, lacks the crystal's symmetry. For 107 bulk crystals with that warning, the HSE06 gaps were within 0.1 eV of VASP's. Its effect on the slabs is untested.", "warnings": ["Nothing tests how far the two crystals would react in time, or whether this interface could be grown. Other faces, endings or oxygen contents can give very different values."], "substrate": {"formula": "AlAs", "space_group": "F-43m", "lattice_lengths_A": [5.667, 5.667, 5.667], "face": "(110)", "cells_in_the_ending": 1, "outer_planes_before_relaxing": "AlAs, AlAs at 2.0 Å", "on_the_relaxed_bare_face": "each element's outermost atom lies at a depth of 0.0 Å for As and 0.7 Å for Al", "hse06_gap_eV": 1.98, "r2scan_rvv10_gap_without_spin_orbit_coupling_eV": 1.76, "spin_orbit_coupling_included": true, "bare_ionisation_energy_eV": 5.74, "bare_electron_affinity_eV": 3.76}, "film": {"formula": "ZrSi2", "space_group": "Cmcm", "lattice_lengths_A": [3.682, 14.811, 3.664], "face": "(021)", "cells_in_the_ending": 1, "outer_planes_before_relaxing": "Si, Si at 0.3 Å, Zr₂ at 1.2 Å, Si at 2.0 Å", "on_the_relaxed_bare_face": "each element's outermost atom lies at a depth of 0.0 Å for Si and 1.1 Å for Zr", "note": "The lattice lengths are the unstrained crystal's, and the bare levels the strained film's.", "bare_work_function_eV": 4.89}, "fit": "3 cells of ZrSi₂(021) on 4 of AlAs(110), with [3-12] along [1-1-1], in 90.8 Å² and 144 atoms; the film is strained by +2.6% and −3.0% in the plane and −0.2% along its normal", "values": {"electron_barrier_eV": 0.65, "hole_barrier_eV": 1.33, "work_of_separation_J_per_m2": 1.15, "shortest_distance_across_A": 2.34, "interface_dipole_eV": 0.47}, "standard_errors": {}, "definitions": {"electron_barrier_eV": "The substrate's conduction edge less the Fermi level.", "hole_barrier_eV": "The Fermi level less the substrate's valence edge.", "work_of_separation_J_per_m2": "The energy to part the interface into two relaxed slabs, with the film still strained.", "shortest_distance_across_A": "The shortest distance between an atom of the substrate and one of the film.", "interface_dipole_eV": "How far joining raises the film's levels against the substrate's, from where a common vacuum level puts them."}, "search": ["the learned potential PET-MAD, with D3's dispersion, relaxed 32 placings, and has a work of separation of 1.33 J/m² for this one", "AlAs ends, before relaxing and in one cell of its face, in AlAs, AlAs at 2.0 Å", "ZrSi₂ ends, before relaxing and in one cell of its face, in Si, Si at 0.3 Å, Zr₂ at 1.2 Å, Si at 2.0 Å"], "other_endings": [], "bonding": "shortest distance across 2.34 Å (Si–As, the film's atom first); contacts within 1.17 times their covalent radii and 0.7 Å of both atoms' shortest: Si–As 3.3 per nm² at 2.34–2.43 Å, Si–Al 4.4 per nm² at 2.43–2.55 Å, Zr–As 3.3 per nm² at 2.82–3.03 Å, Zr–Al 3.3 per nm² at 2.92–3.14 Å", "structure": {"cell_A": [[8.015, 5.667, 0.0], [-8.015, 5.667, 0.0], [0.0, 0.0, 43.2]], "symbols": "Al As Al As Al As Al As Al As Al As Al As Al As Al As Al As Al As Al As Al As Al As Al As Al As Al As Al As Al As Al As Al As Al As Al As Al As Al As Al As Al As Al As Al As Al As Al As Al As Al As Al As Al As Al As Si Si Zr Zr Si Si Si Si Zr Zr Si Si Si Si Zr Zr Si Si Si Si Zr Zr Si Si Si Si Zr Zr Si Si Si Si Zr Zr Si Si Si Si Zr Zr Si Si Si Si Zr Zr Si Si Si Si Zr Zr Si Si Si Si Zr Zr Si Si Si Si Zr Zr Si Si Si Si Zr Zr Si Si", "substrate_atoms": 72, "positions_from_the_learned_potential_A": [[-4.01, 5.24, 7.32], [-2.01, 9.75, 6.64], [-2.0, 8.52, 8.77], [-4.01, 7.09, 8.88], [-4.01, 5.65, 10.88], [-2.0, 9.89, 10.84], [-2.0, 8.5, 12.86], [-4.01, 7.08, 12.86], [-4.01, 5.67, 14.87], [-2.0, 9.92, 14.87], [-2.0, 8.5, 16.87], [-4.01, 7.08, 16.87], [-4.01, 5.7, 18.9], [-1.99, 9.9, 18.91], [-2.02, 8.56, 20.98], [-4.03, 7.07, 21.0], [-4.14, 5.34, 22.79], [5.61, 4.39, 22.99], [-0.0, 10.91, 7.32], [2.0, 4.08, 6.64], [2.0, 2.85, 8.77], [-0.0, 1.43, 8.88], [0.0, 11.32, 10.88], [2.0, 4.22, 10.84], [2.0, 2.83, 12.86], [0.0, 1.42, 12.86], [0.0, 0.0, 14.87], [2.0, 4.25, 14.87], [2.0, 2.83, 16.87], [0.0, 1.42, 16.87], [0.01, 0.01, 18.88], [2.0, 4.26, 18.88], [1.99, 2.87, 20.89], [0.06, 1.39, 20.93], [-6.96, 6.19, 23.05], [2.08, 4.45, 22.86], [-0.0, 5.24, 7.32], [2.0, 9.75, 6.64], [2.0, 8.52, 8.77], [-0.0, 7.09, 8.88], [0.0, 5.65, 10.88], [2.0, 9.89, 10.84], [2.0, 8.5, 12.86], [0.0, 7.08, 12.86], [-0.0, 5.67, 14.87], [-6.01, 4.25, 14.87], [2.0, 8.5, 16.87], [0.0, 7.08, 16.87], [-0.02, 5.67, 18.84], [-6.02, 4.29, 18.86], [1.93, 8.44, 20.75], [-0.08, 7.07, 20.85], [-0.15, 5.56, 22.78], [1.91, 9.52, 22.89], [4.0, 5.24, 7.32], [-2.01, 4.08, 6.64], [-2.0, 2.85, 8.77], [4.01, 7.09, 8.88], [4.01, 5.65, 10.88], [-2.0, 4.22, 10.84], [-2.0, 2.83, 12.86], [4.01, 7.08, 12.86], [4.01, 5.67, 14.87], [-2.0, 4.25, 14.87], [-2.0, 2.83, 16.87], [4.01, 7.08, 16.87], [4.02, 5.61, 18.8], [-2.0, 4.27, 18.87], [-1.98, 2.7, 20.73], [3.97, 7.13, 20.67], [3.88, 6.11, 22.82], [-2.07, 3.98, 22.8], [4.05, 7.16, 36.56], [0.35, 7.16, 36.05], [5.74, 5.27, 35.5], [2.34, 5.27, 35.3], [-0.37, 5.27, 34.62], [4.25, 7.16, 34.23], [2.05, 7.16, 33.33], [6.8, 5.27, 32.9], [4.13, 5.27, 32.23], [0.66, 5.27, 31.96], [-2.03, 1.49, 31.3], [2.69, 7.16, 30.95], [0.51, 7.16, 30.01], [5.22, 5.27, 29.66], [2.54, 5.27, 28.98], [-0.93, 1.49, 28.72], [4.42, 7.17, 28.05], [1.14, 7.17, 27.65], [6.85, 5.24, 26.76], [3.6, 5.25, 26.35], [0.92, 5.29, 25.66], [5.49, 7.17, 25.51], [2.89, 7.16, 24.89], [-0.76, 7.28, 24.4], [4.05, 3.38, 36.56], [0.35, 3.38, 36.05], [-2.27, 7.16, 35.5], [-5.68, 7.16, 35.3], [-0.37, 1.49, 34.62], [4.25, 3.38, 34.23], [2.05, 3.38, 33.33], [-1.22, 7.16, 32.9], [-3.88, 7.16, 32.23], [0.66, 1.49, 31.96], [-2.03, 9.05, 31.3], [2.69, 3.38, 30.95], [0.51, 3.38, 30.01], [-2.79, 7.16, 29.66], [-5.5, 7.16, 28.99], [-0.93, 9.04, 28.71], [4.4, 3.4, 28.08], [1.07, 3.41, 27.65], [-1.03, 7.14, 26.73], [-4.36, 7.15, 26.49], [0.88, 1.45, 25.76], [-2.55, 8.99, 25.51], [2.77, 3.34, 24.89], [-0.54, 3.32, 24.5], [-3.97, 5.27, 36.56], [0.35, 10.94, 36.05], [-2.27, 3.38, 35.5], [2.34, 9.05, 35.3], [-0.37, 9.05, 34.62], [-3.76, 5.27, 34.23], [-5.96, 5.27, 33.33], [-1.22, 3.38, 32.9], [-3.88, 3.38, 32.23], [0.66, 9.05, 31.96], [-2.03, 5.27, 31.3], [-5.33, 5.27, 30.95], [0.51, 10.94, 30.01], [-2.79, 3.38, 29.66], [2.56, 9.06, 28.97], [-0.93, 5.28, 28.72], [-3.6, 5.29, 28.06], [-6.96, 5.24, 27.67], [-1.18, 3.41, 26.79], [-4.36, 3.38, 26.36], [0.97, 9.05, 25.63], [-2.51, 5.32, 25.45], [-5.16, 5.43, 25.02], [7.26, 5.23, 24.43]], "relaxed_positions_A": [[-4.01, 5.24, 7.32], [-2.01, 9.75, 6.64], [-2.0, 8.52, 8.77], [-4.01, 7.09, 8.88], [-4.01, 5.65, 10.88], [-2.0, 9.89, 10.84], [-2.0, 8.5, 12.86], [-4.01, 7.08, 12.86], [-4.01, 5.67, 14.87], [-2.0, 9.92, 14.87], [-2.0, 8.5, 16.87], [-4.01, 7.08, 16.87], [-4.0, 5.69, 18.91], [-1.98, 9.89, 18.9], [-1.98, 8.51, 20.96], [-4.0, 7.05, 21.0], [-4.15, 5.39, 22.83], [5.67, 4.35, 22.9], [-0.0, 10.91, 7.32], [2.0, 4.08, 6.64], [2.0, 2.85, 8.77], [-0.0, 1.43, 8.88], [0.0, 11.32, 10.88], [2.0, 4.22, 10.84], [2.0, 2.83, 12.86], [0.0, 1.42, 12.86], [0.0, 0.0, 14.87], [2.0, 4.25, 14.87], [2.0, 2.83, 16.87], [0.0, 1.42, 16.87], [0.01, 0.01, 18.89], [2.02, 4.25, 18.87], [2.03, 2.87, 20.89], [0.08, 1.4, 20.91], [-7.07, 6.1, 23.04], [2.09, 4.46, 22.85], [-0.0, 5.24, 7.32], [2.0, 9.75, 6.64], [2.0, 8.52, 8.77], [-0.0, 7.09, 8.88], [0.0, 5.65, 10.88], [2.0, 9.89, 10.84], [2.0, 8.5, 12.86], [0.0, 7.08, 12.86], [0.0, 5.67, 14.87], [-6.01, 4.25, 14.87], [2.0, 8.5, 16.87], [0.0, 7.08, 16.87], [-0.0, 5.64, 18.83], [-6.0, 4.29, 18.84], [1.97, 8.44, 20.74], [-0.03, 7.05, 20.81], [-0.11, 5.6, 22.79], [1.94, 9.53, 22.87], [4.0, 5.24, 7.32], [-2.01, 4.08, 6.64], [-2.0, 2.85, 8.77], [4.01, 7.09, 8.88], [4.01, 5.65, 10.88], [-2.0, 4.22, 10.84], [-2.0, 2.83, 12.86], [4.01, 7.08, 12.86], [4.01, 5.67, 14.87], [-2.0, 4.25, 14.87], [-2.0, 2.83, 16.87], [4.01, 7.08, 16.87], [4.04, 5.62, 18.83], [-2.0, 4.25, 18.87], [-1.96, 2.72, 20.77], [4.0, 7.13, 20.72], [3.94, 6.07, 22.89], [-2.03, 4.07, 22.81], [4.02, 7.17, 36.61], [0.33, 7.17, 36.11], [5.72, 5.28, 35.56], [2.31, 5.28, 35.36], [-0.4, 5.28, 34.68], [4.23, 7.17, 34.28], [2.03, 7.17, 33.39], [6.77, 5.28, 32.96], [4.11, 5.28, 32.29], [0.63, 5.28, 32.02], [-2.05, 1.51, 31.36], [2.66, 7.17, 31.01], [0.49, 7.17, 30.07], [5.2, 5.28, 29.72], [2.5, 5.28, 29.03], [-0.96, 1.49, 28.77], [4.39, 7.17, 28.13], [1.12, 7.19, 27.7], [6.87, 5.24, 26.81], [3.58, 5.26, 26.39], [0.9, 5.31, 25.72], [5.49, 7.16, 25.65], [2.89, 7.17, 24.93], [-0.77, 7.29, 24.42], [4.02, 3.39, 36.61], [0.33, 3.39, 36.11], [-2.29, 7.17, 35.56], [-5.7, 7.17, 35.36], [-0.4, 1.5, 34.68], [4.23, 3.39, 34.28], [2.03, 3.39, 33.39], [-1.24, 7.17, 32.96], [-3.91, 7.17, 32.29], [0.63, 1.5, 32.02], [-2.05, 9.06, 31.36], [2.66, 3.39, 31.01], [0.49, 3.39, 30.07], [-2.82, 7.17, 29.72], [-5.53, 7.17, 29.04], [-0.96, 9.05, 28.75], [4.37, 3.42, 28.1], [1.06, 3.41, 27.7], [-1.03, 7.16, 26.76], [-4.4, 7.17, 26.51], [0.85, 1.46, 25.77], [-2.57, 9.01, 25.52], [2.78, 3.36, 24.91], [-0.57, 3.32, 24.52], [-3.99, 5.28, 36.61], [0.33, 10.95, 36.11], [-2.29, 3.39, 35.56], [2.31, 9.06, 35.36], [-0.4, 9.06, 34.68], [-3.79, 5.28, 34.28], [-5.98, 5.28, 33.39], [-1.24, 3.39, 32.96], [-3.91, 3.39, 32.29], [0.63, 9.06, 32.02], [-2.05, 5.28, 31.36], [-5.35, 5.28, 31.01], [0.49, 10.95, 30.07], [-2.82, 3.39, 29.72], [2.52, 9.06, 29.03], [-0.96, 5.3, 28.76], [-3.64, 5.3, 28.1], [-6.97, 5.24, 27.71], [-1.18, 3.42, 26.84], [-4.39, 3.41, 26.37], [0.95, 9.08, 25.66], [-2.52, 5.33, 25.52], [-5.19, 5.43, 25.06], [7.13, 5.32, 24.45]], "largest_force_eV_per_A": 0.076}, "run_times": ["structure search with the learned potential PET-MAD and D3 (144 atoms): 226 s on 16 vCPUs (AMD EPYC).", "r²SCAN+rVV10 potentials and edges of a bulk crystal in our DFT code (2 atoms): 4 s on 16 vCPUs (AMD EPYC).", "HSE06 band edges of a bulk crystal in our DFT code (2 atoms): 6 s on 16 vCPUs (AMD EPYC).", "r²SCAN+rVV10 relaxation of a slab in our DFT code, 3 runs (72 to 144 atoms): 42 to 228 s each on 16 vCPUs (AMD EPYC, Intel Xeon).", "r²SCAN+rVV10 single point of a slab in our DFT code, 3 runs (72 to 144 atoms): 25 to 256 s each on 16 vCPUs (AMD EPYC)."]}